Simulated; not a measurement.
{"material": "I4/mmm CsAuCl₃(001) on P-31m BaSb₂O₆(10-12)", "family": "junctions of semiconductors and insulators", "design": {"substrate": "BaSb2O6", "film": "CsAuCl3", "fit": 1}, "method": "One abrupt interface between two stoichiometric slabs in vacuum, at 0 K, with the film strained to the substrate. Indices are on the axes of each space group's standard setting. Each crystal was relaxed beforehand in r²SCAN+rVV10 in VASP. The learned potential PET-MAD ranked its faces and endings, and with D3 chose the arrangement, and but for magnetic metals and some other magnets set the film's thinning and inner displacements and each slab's far face, which DFT holds as they are. r²SCAN+rVV10 in our DFT code (PAW, 480 eV, dipole correction) relaxed up to 6 Å on each side of the interface, and the same atoms of each slab alone, for up to three pairs of endings. The values are those of the pair with the highest work of separation less the cost of its two cuts, which is the potential's less what the bare slabs gain in DFT. Band edges are those of the unstrained bulk crystals in HSE06, plus any spin–orbit shift from r²SCAN in VASP, lined up by the atoms' potentials in each slab's middle, and followed to the interface along any field there.", "check_against_measurements": {"summary": "The valence offsets were compared with published measurements on 103 pairs, whatever face was measured, and the conduction offsets on 40, many of them derived from measured gaps. They were 0.91 and 0.93 eV off (root mean square). Half of the valence offsets were within 0.38 eV, but 19 missed by over 1 eV, and the worst by 3.9 eV. Sorted afterwards, those with a face that is said to be made neutral by a partly filled plane, or with a warning of a field, did no better than predicting no change, and those with a gap of over 6 eV were about 1.2 eV off. The work and the dipole are unchecked. About a fifth of the library was added after this comparison: most of its magnets, ordered alloys and semimetals, every crystal of over 24 atoms, and those with Pr, Nd or a noble gas.", "properties": {"valence offset": {"bar": "missed, with a mean error in a change of 0.92 eV, against a bar of 0.35 and 1.76 for predicting no change", "least_change_taken_as_resolved": "0.95 eV"}, "conduction offset": {"bar": "missed, with a mean error in a change of 0.70 eV, against a bar of 0.35 and 1.42 for predicting no change", "least_change_taken_as_resolved": "0.95 eV"}}}, "known_limit": "Our DFT code often warns that a k-mesh, which is shifted off Γ, lacks the crystal's symmetry. For 107 bulk crystals with that warning, the HSE06 gaps were within 0.1 eV of VASP's. Its effect on the slabs is untested.", "warnings": ["Nothing tests how far the two crystals would react in time, or whether this interface could be grown. Other faces, endings or oxygen contents can give very different values."], "caution": "Some of these results are doubtful; see the notes after them.", "substrate": {"formula": "BaSb2O6", "space_group": "P-31m", "lattice_lengths_A": [5.313, 5.313, 5.758], "face": "(10-12)", "cells_in_the_ending": 1, "outer_planes_before_relaxing": "SbO, O at 0.4 Å, BaO₂ at 1.0 Å, SbO at 1.6 Å", "on_the_relaxed_bare_face": "each element's outermost atom lies at a depth of 0.0 Å for O, 0.8 Å for Sb and 1.3 Å for Ba", "hse06_gap_eV": 4.87, "r2scan_rvv10_gap_without_spin_orbit_coupling_eV": 3.77, "spin_orbit_coupling_included": true, "bare_ionisation_energy_eV": 8.6, "bare_electron_affinity_eV": 3.73}, "film": {"formula": "CsAuCl3", "space_group": "I4/mmm", "lattice_lengths_A": [7.327, 7.327, 10.779], "face": "(001)", "cells_in_the_ending": 1, "outer_planes_before_relaxing": "Cs, Cl at 0.4 Å, Au₂Cl₄ at 2.7 Å (the cut goes through a plane of Cs₂, and leaves it partly filled, with Cs)", "on_the_relaxed_bare_face": "each element's outermost atom lies at a depth of 0.0 Å for Cl, 0.3 Å for Cs and 2.3 Å for Au", "note": "The lattice lengths are the unstrained crystal's, and the bare levels the strained film's.", "hse06_gap_eV": 0.84, "r2scan_rvv10_gap_without_spin_orbit_coupling_eV": 0.47, "spin_orbit_coupling_included": true, "bare_ionisation_energy_eV": 5.2, "bare_electron_affinity_eV": 4.36}, "fit": "2 cells of CsAuCl₃(001) on 2 of BaSb₂O₆(10-12), with [1-10] along [1-210], in 115.4 Å² and 244 atoms; the film is strained by +4.8% and +2.6% in the plane and −1.0% along its normal", "values": {"valence_offset_eV": 2.52, "conduction_offset_eV": -1.5, "work_of_separation_J_per_m2": 0.31, "shortest_distance_across_A": 2.65, "interface_dipole_eV": -0.88, "alignment": "straddling (type I), with the lower conduction edge in CsAuCl₃ and the higher valence edge in CsAuCl₃"}, "standard_errors": {}, "definitions": {"valence_offset_eV": "The film's valence edge less the substrate's.", "conduction_offset_eV": "The film's conduction edge less the substrate's.", "work_of_separation_J_per_m2": "The energy to part the interface into two relaxed slabs, with the film still strained.", "shortest_distance_across_A": "The shortest distance between an atom of the substrate and one of the film.", "interface_dipole_eV": "How far joining raises the film's levels against the substrate's, from where a common vacuum level puts them."}, "search": ["the learned potential PET-MAD, with D3's dispersion, relaxed 32 placings, and has a work of separation of 0.32 J/m² for this one", "BaSb₂O₆ ends, before relaxing and in one cell of its face, in SbO, O at 0.4 Å, BaO₂ at 1.0 Å, SbO at 1.6 Å", "CsAuCl₃ ends, before relaxing and in one cell of its face, in Cs, Cl at 0.4 Å, Au₂Cl₄ at 2.7 Å (the cut goes through a plane of Cs₂, and leaves it partly filled, with Cs)"], "other_endings": [], "bonding": "shortest distance across 2.65 Å (Cl–Sb, the film's atom first); contacts within 1.17 times their covalent radii and 0.7 Å of both atoms' shortest: Cl–Sb 0.9 per nm² at 2.65 Å, Cs–O 2.6 per nm² at 2.73–2.99 Å, Cl–Ba 0.9 per nm² at 3.13 Å", "structure": {"cell_A": [[10.627, 0.0, 0.0], [0.0, 10.856, 0.0], [0.0, 0.0, 60.48]], "symbols": "O Sb O O Ba O O Sb O O Sb O O Ba O O Sb O O Sb O O Ba O O Sb O O Sb O O Ba O O Sb O O Sb O O Ba O O Sb O O Sb O O Ba O O Sb O O Sb O O Ba O O Sb O O Sb O O Ba O O Sb O O Sb O O Ba O O Sb O O Sb O O Ba O O Sb O O Sb O O Ba O O Sb O O Sb O O Ba O O Sb O O Sb O O Ba O O Sb O O Sb O O Ba O O Sb O O Sb O O Ba O O Sb O O Sb O O Ba O O Sb O Cs Cl Au Au Cl Cl Cl Cl Cl Cs Cs Cl Au Au Cl Cl Cl Cl Cl Cs Cs Cl Au Au Cl Cl Cl Cl Cl Cs Cs Cl Au Au Cl Cl Cl Cl Cl Cs Cs Cl Au Au Cl Cl Cl Cl Cl Cs Cs Cl Au Au Cl Cl Cl Cl Cl Cs Cs Cl Au Au Cl Cl Cl Cl Cl Cs Cs Cl Au Au Cl Cl Cl Cl Cl Cs Cs Cl Au Au Cl Cl Cl Cl Cl Cs Cs Cl Au Au Cl Cl Cl Cl Cl Cs", "substrate_atoms": 144, "positions_from_the_learned_potential_A": [[2.03, 0.11, 6.88], [2.52, 9.16, 7.43], [3.59, 7.87, 6.65], [4.27, 1.93, 7.67], [2.63, 5.61, 7.93], [1.2, 8.1, 8.2], [1.65, 2.9, 8.24], [2.66, 1.18, 8.51], [3.31, 10.13, 8.94], [4.7, 4.42, 9.2], [10.61, 2.48, 9.28], [1.02, 0.79, 9.58], [1.66, 5.81, 10.24], [0.09, 9.24, 10.29], [3.66, 1.75, 10.17], [4.28, 6.74, 10.76], [5.31, 5.03, 11.03], [0.61, 3.16, 11.09], [2.04, 8.22, 11.74], [2.66, 6.33, 11.87], [3.68, 4.64, 12.12], [4.29, 9.73, 12.66], [2.66, 2.21, 12.67], [1.02, 5.54, 12.69], [1.64, 10.63, 13.23], [2.66, 8.94, 13.49], [3.27, 7.04, 13.62], [4.7, 1.28, 14.17], [0.0, 10.24, 14.3], [1.02, 8.54, 14.56], [1.64, 2.77, 15.1], [0.0, 6.11, 15.12], [3.68, 9.44, 15.13], [4.29, 3.68, 15.67], [5.31, 1.98, 15.93], [0.61, 0.09, 16.07], [2.04, 5.18, 16.61], [2.66, 3.28, 16.74], [3.68, 1.59, 17.0], [4.29, 6.68, 17.54], [2.66, 10.01, 17.56], [1.02, 2.49, 17.57], [1.64, 7.58, 18.11], [2.66, 5.88, 18.37], [3.27, 3.99, 18.51], [4.7, 9.08, 19.05], [0.0, 7.18, 19.18], [1.02, 5.49, 19.44], [1.64, 10.58, 19.98], [0.0, 3.05, 20.0], [3.68, 6.39, 20.01], [4.29, 0.61, 20.56], [5.32, 9.77, 20.81], [0.61, 7.91, 20.93], [2.04, 2.07, 21.61], [2.67, 0.2, 21.64], [3.68, 9.35, 21.89], [4.33, 3.44, 22.5], [2.5, 6.91, 22.44], [1.01, 10.26, 22.43], [1.73, 4.42, 23.11], [2.69, 2.72, 23.41], [3.27, 0.79, 23.48], [4.45, 5.89, 23.9], [0.04, 4.09, 24.1], [0.99, 2.35, 24.43], [1.53, 8.03, 24.81], [10.54, 10.49, 24.65], [3.75, 3.23, 25.01], [4.37, 7.8, 26.62], [5.3, 6.86, 25.36], [0.39, 5.14, 25.8], [7.34, 0.11, 6.88], [7.84, 9.16, 7.43], [8.9, 7.87, 6.65], [9.58, 1.93, 7.67], [7.94, 5.61, 7.93], [6.51, 8.1, 8.2], [6.96, 2.9, 8.24], [7.97, 1.18, 8.51], [8.63, 10.13, 8.94], [10.01, 4.42, 9.2], [5.3, 2.48, 9.28], [6.33, 0.79, 9.58], [6.97, 5.81, 10.24], [5.4, 9.24, 10.29], [8.97, 1.75, 10.17], [9.59, 6.74, 10.76], [10.62, 5.03, 11.03], [5.92, 3.16, 11.09], [7.35, 8.22, 11.74], [7.97, 6.33, 11.87], [8.99, 4.64, 12.12], [9.61, 9.73, 12.66], [7.97, 2.21, 12.67], [6.33, 5.54, 12.69], [6.95, 10.63, 13.23], [7.97, 8.94, 13.49], [8.58, 7.04, 13.62], [10.01, 1.28, 14.17], [5.31, 10.24, 14.3], [6.33, 8.54, 14.56], [6.95, 2.77, 15.1], [5.31, 6.11, 15.12], [8.99, 9.44, 15.13], [9.61, 3.68, 15.67], [10.63, 1.98, 15.93], [5.93, 0.09, 16.07], [7.36, 5.18, 16.61], [7.97, 3.28, 16.74], [8.99, 1.59, 17.0], [9.61, 6.68, 17.54], [7.97, 10.01, 17.56], [6.33, 2.49, 17.57], [6.95, 7.58, 18.11], [7.97, 5.88, 18.37], [8.58, 3.99, 18.51], [10.01, 9.08, 19.05], [5.31, 7.18, 19.18], [6.33, 5.49, 19.44], [6.95, 10.58, 19.98], [5.31, 3.05, 20.0], [8.99, 6.39, 20.01], [9.6, 0.64, 20.52], [10.62, 9.8, 20.78], [5.96, 7.89, 20.94], [7.37, 2.15, 21.52], [7.97, 0.26, 21.61], [9.01, 9.43, 21.9], [9.65, 3.51, 22.45], [7.95, 7.05, 22.57], [6.33, 10.34, 22.43], [6.93, 4.52, 23.05], [7.99, 2.83, 23.31], [8.57, 0.9, 23.42], [10.24, 5.99, 23.52], [5.31, 4.05, 24.14], [6.38, 2.38, 24.41], [6.3, 8.12, 24.41], [5.42, 10.66, 24.79], [9.0, 3.39, 24.92], [9.25, 8.19, 24.99], [0.03, 6.97, 25.2], [6.05, 5.1, 25.74], [2.73, 9.45, 53.51], [5.4, 1.3, 53.83], [5.4, 1.3, 51.53], [5.39, 6.73, 51.39], [5.39, 4.39, 51.36], [5.4, 9.08, 51.37], [7.75, 6.72, 51.37], [3.04, 6.75, 51.38], [5.4, 1.29, 49.22], [8.05, 9.45, 48.76], [2.74, 9.45, 48.66], [5.39, 6.73, 48.35], [5.39, 6.73, 46.06], [5.39, 1.31, 46.06], [5.38, 9.8, 46.06], [5.41, 3.67, 46.06], [2.45, 6.72, 46.06], [8.34, 6.75, 46.06], [5.4, 6.73, 43.77], [2.74, 9.45, 43.39], [8.05, 9.45, 43.39], [5.39, 1.31, 43.02], [5.39, 1.31, 40.72], [5.39, 6.73, 40.72], [5.38, 4.37, 40.72], [5.41, 9.1, 40.72], [7.76, 6.72, 40.72], [3.02, 6.75, 40.73], [5.4, 1.3, 38.43], [8.05, 9.45, 38.05], [2.74, 9.45, 38.05], [5.39, 6.73, 37.68], [5.39, 6.73, 35.39], [5.39, 1.31, 35.38], [5.38, 9.8, 35.39], [5.41, 3.67, 35.39], [2.45, 6.72, 35.38], [8.34, 6.75, 35.39], [5.4, 6.73, 33.09], [2.75, 9.43, 32.81], [8.02, 9.42, 32.69], [5.36, 1.26, 32.22], [5.41, 1.17, 29.93], [5.35, 6.63, 30.03], [5.33, 4.29, 30.03], [5.4, 8.97, 30.17], [7.69, 6.6, 30.01], [3.0, 6.66, 30.15], [5.47, 1.05, 27.61], [2.72, 9.38, 28.13], [8.05, 4.02, 53.51], [0.08, 6.72, 53.83], [0.08, 6.73, 51.53], [0.08, 1.31, 51.39], [0.08, 9.81, 51.36], [0.09, 3.65, 51.37], [2.44, 1.29, 51.37], [8.35, 1.32, 51.38], [0.09, 6.72, 49.22], [2.74, 4.02, 48.76], [8.05, 4.02, 48.66], [0.08, 1.31, 48.35], [0.08, 1.31, 46.06], [0.08, 6.73, 46.06], [0.07, 4.37, 46.06], [0.09, 9.1, 46.06], [7.76, 1.29, 46.06], [3.02, 1.32, 46.06], [0.08, 1.3, 43.77], [8.05, 4.02, 43.39], [2.74, 4.02, 43.39], [0.08, 6.73, 43.02], [0.08, 6.73, 40.72], [0.08, 1.31, 40.72], [0.07, 9.8, 40.72], [0.09, 3.67, 40.72], [2.45, 1.29, 40.72], [8.34, 1.32, 40.73], [0.08, 6.73, 38.43], [2.74, 4.02, 38.05], [8.05, 4.02, 38.05], [0.08, 1.31, 37.68], [0.08, 1.31, 35.39], [0.08, 6.73, 35.38], [0.07, 4.37, 35.39], [0.09, 9.1, 35.39], [7.76, 1.29, 35.38], [3.02, 1.32, 35.39], [0.08, 1.3, 33.09], [8.02, 4.01, 32.72], [2.73, 3.99, 32.64], [0.08, 6.55, 32.2], [0.01, 6.87, 29.94], [0.07, 1.39, 30.07], [0.08, 9.91, 30.3], [0.05, 3.72, 29.94], [2.42, 1.39, 30.06], [8.35, 1.35, 30.12], [10.36, 7.61, 27.73], [7.98, 3.86, 27.69]], "relaxed_positions_A": [[2.03, 0.11, 6.88], [2.52, 9.16, 7.43], [3.59, 7.87, 6.65], [4.27, 1.93, 7.67], [2.63, 5.61, 7.93], [1.2, 8.1, 8.2], [1.65, 2.9, 8.24], [2.66, 1.18, 8.51], [3.31, 10.13, 8.94], [4.7, 4.42, 9.2], [10.61, 2.48, 9.28], [1.02, 0.79, 9.58], [1.66, 5.81, 10.24], [0.09, 9.24, 10.29], [3.66, 1.75, 10.17], [4.28, 6.74, 10.76], [5.31, 5.03, 11.03], [0.61, 3.16, 11.09], [2.04, 8.22, 11.74], [2.66, 6.33, 11.87], [3.68, 4.64, 12.12], [4.29, 9.73, 12.66], [2.66, 2.21, 12.67], [1.02, 5.54, 12.69], [1.64, 10.63, 13.23], [2.66, 8.94, 13.49], [3.27, 7.04, 13.62], [4.7, 1.28, 14.17], [0.0, 10.24, 14.3], [1.02, 8.54, 14.56], [1.64, 2.77, 15.1], [0.0, 6.11, 15.12], [3.68, 9.44, 15.13], [4.29, 3.68, 15.67], [5.31, 1.98, 15.93], [0.61, 0.09, 16.07], [2.04, 5.18, 16.61], [2.66, 3.28, 16.74], [3.68, 1.59, 17.0], [4.29, 6.68, 17.54], [2.66, 10.01, 17.56], [1.02, 2.49, 17.57], [1.64, 7.58, 18.11], [2.66, 5.88, 18.37], [3.27, 3.99, 18.51], [4.7, 9.08, 19.05], [0.0, 7.18, 19.18], [1.02, 5.49, 19.44], [1.64, 10.58, 19.98], [0.0, 3.05, 20.0], [3.68, 6.39, 20.01], [4.29, 0.6, 20.57], [5.32, 9.77, 20.8], [0.6, 7.91, 20.93], [2.05, 2.06, 21.6], [2.67, 0.19, 21.64], [3.69, 9.35, 21.89], [4.33, 3.44, 22.5], [2.5, 6.9, 22.42], [1.02, 10.25, 22.42], [1.73, 4.42, 23.09], [2.69, 2.71, 23.4], [3.26, 0.78, 23.48], [4.45, 5.88, 23.9], [0.04, 4.09, 24.07], [0.99, 2.35, 24.42], [1.54, 8.01, 24.81], [10.52, 10.5, 24.64], [3.75, 3.21, 25.0], [4.41, 7.7, 26.72], [5.3, 6.83, 25.38], [0.4, 5.12, 25.78], [7.34, 0.11, 6.88], [7.84, 9.16, 7.43], [8.9, 7.87, 6.65], [9.58, 1.93, 7.67], [7.94, 5.61, 7.93], [6.51, 8.1, 8.2], [6.96, 2.9, 8.24], [7.97, 1.18, 8.51], [8.63, 10.13, 8.94], [10.01, 4.42, 9.2], [5.3, 2.48, 9.28], [6.33, 0.79, 9.58], [6.97, 5.81, 10.24], [5.4, 9.24, 10.29], [8.97, 1.75, 10.17], [9.59, 6.74, 10.76], [10.62, 5.03, 11.03], [5.92, 3.16, 11.09], [7.35, 8.22, 11.74], [7.97, 6.33, 11.87], [8.99, 4.64, 12.12], [9.61, 9.73, 12.66], [7.97, 2.21, 12.67], [6.33, 5.54, 12.69], [6.95, 10.63, 13.23], [7.97, 8.94, 13.49], [8.58, 7.04, 13.62], [10.01, 1.28, 14.17], [5.31, 10.24, 14.3], [6.33, 8.54, 14.56], [6.95, 2.77, 15.1], [5.31, 6.11, 15.12], [8.99, 9.44, 15.13], [9.61, 3.68, 15.67], [10.63, 1.98, 15.93], [5.93, 0.09, 16.07], [7.36, 5.18, 16.61], [7.97, 3.28, 16.74], [8.99, 1.59, 17.0], [9.61, 6.68, 17.54], [7.97, 10.01, 17.56], [6.33, 2.49, 17.57], [6.95, 7.58, 18.11], [7.97, 5.88, 18.37], [8.58, 3.99, 18.51], [10.01, 9.08, 19.05], [5.31, 7.18, 19.18], [6.33, 5.49, 19.44], [6.95, 10.58, 19.98], [5.31, 3.05, 20.0], [8.99, 6.39, 20.01], [9.6, 0.63, 20.53], [10.62, 9.8, 20.78], [5.95, 7.89, 20.93], [7.37, 2.14, 21.52], [7.97, 0.26, 21.61], [9.02, 9.44, 21.91], [9.65, 3.5, 22.44], [7.95, 7.06, 22.57], [6.34, 10.32, 22.42], [6.92, 4.51, 23.03], [7.99, 2.84, 23.3], [8.56, 0.9, 23.42], [10.24, 5.98, 23.51], [5.3, 4.04, 24.13], [6.39, 2.38, 24.39], [6.27, 8.11, 24.43], [5.43, 10.68, 24.77], [9.0, 3.4, 24.9], [9.26, 8.16, 24.98], [0.05, 6.95, 25.18], [6.07, 5.07, 25.73], [2.73, 9.44, 53.49], [5.39, 1.29, 53.81], [5.4, 1.29, 51.51], [5.39, 6.73, 51.37], [5.39, 4.38, 51.34], [5.4, 9.07, 51.35], [7.75, 6.71, 51.35], [3.04, 6.74, 51.36], [5.4, 1.29, 49.2], [8.05, 9.44, 48.74], [2.73, 9.44, 48.64], [5.39, 6.73, 48.33], [5.39, 6.73, 46.04], [5.39, 1.3, 46.04], [5.38, 9.79, 46.04], [5.41, 3.66, 46.04], [2.45, 6.71, 46.04], [8.34, 6.74, 46.04], [5.4, 6.72, 43.75], [2.73, 9.45, 43.37], [8.05, 9.44, 43.37], [5.39, 1.3, 43.0], [5.39, 1.3, 40.7], [5.39, 6.73, 40.7], [5.38, 4.36, 40.7], [5.41, 9.09, 40.7], [7.76, 6.71, 40.7], [3.02, 6.74, 40.71], [5.4, 1.29, 38.41], [8.05, 9.45, 38.03], [2.73, 9.44, 38.03], [5.39, 6.73, 37.66], [5.39, 6.73, 35.36], [5.39, 1.3, 35.36], [5.38, 9.79, 35.37], [5.41, 3.66, 35.37], [2.45, 6.71, 35.36], [8.34, 6.74, 35.37], [5.4, 6.72, 33.07], [2.76, 9.43, 32.78], [8.02, 9.42, 32.67], [5.38, 1.26, 32.22], [5.4, 1.18, 29.93], [5.34, 6.64, 30.02], [5.33, 4.31, 30.0], [5.39, 8.98, 30.14], [7.68, 6.62, 30.02], [3.0, 6.67, 30.13], [5.44, 1.11, 27.62], [2.71, 9.37, 28.05], [8.05, 4.01, 53.49], [0.08, 6.72, 53.81], [0.08, 6.72, 51.51], [0.08, 1.3, 51.37], [0.08, 9.81, 51.34], [0.09, 3.65, 51.35], [2.44, 1.28, 51.35], [8.35, 1.31, 51.36], [0.09, 6.71, 49.2], [2.73, 4.01, 48.74], [8.05, 4.01, 48.64], [0.08, 1.3, 48.33], [0.08, 1.3, 46.04], [0.08, 6.73, 46.04], [0.07, 4.36, 46.04], [0.09, 9.09, 46.04], [7.76, 1.28, 46.04], [3.02, 1.31, 46.04], [0.08, 1.29, 43.75], [8.05, 4.02, 43.37], [2.73, 4.01, 43.37], [0.08, 6.73, 43.0], [0.08, 6.73, 40.7], [0.08, 1.3, 40.7], [0.07, 9.79, 40.7], [0.09, 3.66, 40.7], [2.45, 1.28, 40.7], [8.34, 1.31, 40.71], [0.08, 6.72, 38.41], [2.73, 4.02, 38.03], [8.05, 4.01, 38.03], [0.08, 1.3, 37.66], [0.08, 1.3, 35.36], [0.08, 6.73, 35.36], [0.07, 4.36, 35.37], [0.09, 9.09, 35.37], [7.76, 1.28, 35.36], [3.02, 1.31, 35.37], [0.08, 1.29, 33.07], [8.02, 4.0, 32.7], [2.74, 3.99, 32.63], [0.09, 6.57, 32.21], [0.01, 6.86, 29.94], [0.08, 1.38, 30.08], [0.07, 9.91, 30.24], [0.07, 3.71, 30.01], [2.42, 1.37, 30.07], [8.35, 1.35, 30.08], [10.33, 7.54, 27.74], [8.02, 3.91, 27.67]], "largest_force_eV_per_A": 0.075}, "notes_on_the_results": {"warnings": ["CsAuCl₃'s bare levels, and so the dipole, are those of its partly filled plane, and may be far from a real surface's. So may the line-up, where the crystals hardly bond.", "The joined cell has rearranged, moving an atom of O in BaSb₂O₆ by 1.5 Å, and another search could end elsewhere."]}, "run_times": ["structure search with the learned potential PET-MAD and D3 (244 atoms): 952 s on 16 vCPUs (AMD EPYC).", "r²SCAN+rVV10 potentials and edges of a bulk crystal in our DFT code, 2 runs (9 to 10 atoms): 5 to 8 s each on 16 vCPUs (AMD EPYC).", "HSE06 band edges of a bulk crystal in our DFT code, 2 runs (9 to 10 atoms): 8 to 12 s each on 16 vCPUs (AMD EPYC).", "r²SCAN+rVV10 relaxation of a slab in our DFT code, 3 runs (100 to 244 atoms): 140 to 825 s each on 16 vCPUs (AMD EPYC, Intel Xeon).", "r²SCAN+rVV10 single point of a slab in our DFT code, 3 runs (100 to 244 atoms): 67 to 350 s each on 16 vCPUs (AMD EPYC, Intel Xeon)."]}